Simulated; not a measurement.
{"formula": "Gd3Si2S8Cl", "space_group": "C2/c", "property": "orbital make-up of the electronic states", "method": {"name": "r²SCAN, with Löwdin's projections of the states", "program": "our DFT code", "known_error": "In our tests on 61 crystals, our DFT code and VASP agreed within 0.05 eV on a centre and 1 point on a share nine times in ten, but another choice of orbitals often changes a share by 10 to 60% of itself, and typically moves a centre by 0.1 eV, or by 0.3 for an early metal's d and 0.7 for a metal's p."}, "notes": ["Our DFT code projects the states on free atoms' orbitals, made orthogonal by Löwdin's method, and our own script averages over energy, so counts and shares are approximate.", "A shell's centre is the mean energy of the middle 80% of its filled states, over all its element's atoms, and its marks are the means around their 10% and 90% points. Its count includes its share of the bonds, so a formally empty shell has one too.", "r²SCAN puts Gd's filled 4f states about 3 eV too high, and its empty ones too low.", "Energies are from the valence-band top, and states are counted down to −12 eV, or −17 for Gd 5d, Si 3p, S 3p and Cl 3p. A shell may have gaps between its marks, so its centre is a mean and needn't be a level. Weight in a distant band can pull a mark far out, and the centre too.", "The shares of the highest filled and the lowest empty state are means over any states that are degenerate with them. Those within 0.3 eV can differ, since a flatter band nearby can outweigh that state.", "The rest of the states lies in shells that aren't named, such as most elements' outer s, or in no orbital, as between the atoms. Most metals' empty p shells aren't projected on, so their neighbours' counts and shares take in part of that weight.", "The d shell of Gd is wide enough to take in part of the neighbours' states, so its weight in the filled states can be too high.", "These states are calculated without spin–orbit coupling, which would split Gd 4f.", "The remaining notes are on the crystal's structure and ground state.", "The gap in r²SCAN is typically 20 to 30% too narrow, by our tests.", "r²SCAN can choose the wrong magnetic order, or give one to a crystal that really has none."], "caution": "The crystal's structure or ground state is in some doubt; see the notes after the results.", "structure": {"cell": {"a": 15.877, "b": 7.413, "c": 10.872, "beta": 101.67}, "sites": [["Gd", "4e", 0, 0.1523, 0.25], ["Gd", "8f", 0.2047, 0.3723, 0.6789], ["Si", "8f", 0.1556, 0.0387, 0.0197], ["S", "8f", 0.0691, 0.1747, 0.5271], ["S", "8f", 0.141, 0.2611, 0.1361], ["S", "8f", 0.1413, 0.0955, 0.8262], ["S", "8f", 0.218, 0.4398, 0.411], ["Cl", "4e", 0, 0.5066, 0.25]], "relaxed_in": "r²SCAN", "starting_structure": "a guess, made by putting other elements into another crystal's structure, and relaxing or resizing it with learned potentials"}, "values": {"filled_shells": {"Gd 5d": {"electrons_per_atom": 1.7, "centre_eV": null, "lower_mark_eV": null, "upper_mark_eV": -0.7}, "Gd 4f": {"electrons_per_atom": 7.1, "centre_eV": -4.5, "lower_mark_eV": -4.6, "upper_mark_eV": -4.3}, "Si 3p": {"electrons_per_atom": 2.2, "centre_eV": null, "lower_mark_eV": null, "upper_mark_eV": -2.6}, "S 3p": {"electrons_per_atom": 4.7, "centre_eV": -2.17, "lower_mark_eV": null, "upper_mark_eV": -0.5}, "Cl 3p": {"electrons_per_atom": 5.5, "centre_eV": -1.81, "lower_mark_eV": -2.9, "upper_mark_eV": -0.8}}, "shares_within_0.3_eV_of_the_valence_band_top_percent": {"S 3p": 86, "Gd 5d": 5, "Cl 3p": 4, "Gd 4f": 1, "Si 3p": 1, "the rest": 3}, "shares_within_0.3_eV_of_the_conduction_band_bottom_percent": {"Gd 4f": 97, "Gd 5d": 1, "S 3p": 1, "the rest": 1}, "shares_of_the_highest_filled_state_percent": {"S 3p": 87, "Gd 5d": 5, "Cl 3p": 4, "Gd 4f": 1, "Si 3p": 1, "the rest": 3}, "shares_of_the_lowest_empty_state_percent": {"Gd 4f": 94, "Gd 5d": 2, "Si 3p": 1, "S 3p": 1, "the rest": 2}}, "ground_state": {"method": "r²SCAN", "program": "our DFT code", "energy_above_hull_meV_per_atom": 11, "magnetic_order": "antiferromagnetic", "kind_of_order_is_decided_in_this_method": false}, "notes_on_the_results": {"notes": ["Part of Gd 5d lies far down, among the s bands, which pull its lower mark down to −12.1 eV, and can pull its centre too, which comes out at −3.41 eV, so neither is given as a value.", "Part of Si 3p lies far down, among the s bands, which pull its lower mark down to −12.3 eV, and can pull its centre too, which comes out at −6.76 eV, so neither is given as a value.", "Part of S 3p lies far down, among the s bands, which pull its lower mark down to −4.8 eV, so that isn't given as a value.", "The remaining notes are on the crystal's structure and ground state.", "The magnetic order is undecided, since the lowest states are too close to rank with confidence."]}, "run_times": {"this_property": ["Our DFT code, r²SCAN single point with density of states (28 atoms, 48 k-points, 486-point k-mesh for the density of states, spin-polarised): 20 min on 16 vCPUs (Intel Xeon)."]}}